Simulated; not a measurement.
{"series": "Clusters of 2 atoms on bare α-MoO₃(010)", "what_changes": "the metal", "about": "These values are gathered from the members' own records, and the series may have further members that aren't given here. A pair of members is compared in the methods that have both. The methods disagree on it if two put it in opposite orders, each by more than any stated margin, and it's otherwise too close to tell if one is within that margin. Signs are counted likewise. A percentage is null where the mean size is within the margin. Agreement between methods doesn't show that they're right.", "quantities": [{"quantity": "heaped less flat, for the whole cluster (positive if flat is lower), in eV", "methods_and_checks": ["Slab DFT in our DFT code, on the lowest flat and heaped clusters that a search with learned potentials and DFT found. Each semilocal method relaxed those, and any hybrid's or VASP's values are single points. A positive binding is a gain. One that breaks or much stretches a bond of the slab counts as reacted, and is used only where no other was found, or where most clusters react. A cluster is heaped if an atom sits on top of others, or stands over 1.2 Å above one and clearly further from the slab, so an upright one counts. Any other is called flat, and can be tilted, puckered or even three-dimensional. Either may be a saddle. This method missed our own marks against measurements. In r²SCAN+rVV10, dimers' binding on metals had a median error of 47% (0.09 eV; always guessing the measured median gives 34%), too strong in 6 of 14, with the right sign in 10 of 11 changes over 0.1 eV. Lone atoms' binding, nearly all on metals, had a median error of 26% (0.53 eV; always guessing the measured median gives 15%), too strong in 21 of 26, with the right sign in 48 of 62 changes over 0.1 eV. Whether the flat cluster of six is the lower gave the observed wetting in 50 of 59 pairs, and wrongly said 'wets' in 9 and 'does not wet' in 0, while guessing that metals alone are wetted gets 50. No nitride, silica or passivated face was among these. The search can miss a form's lowest cluster, and the slab, its mesh or a sheet's cell can be too small. A search of twice the effort from another seed, on 25 random pairs whose surface mostly stays intact, ended over 0.1 eV lower for 8 of 129 structures and as much higher for 1 (by at most 1.2 eV, or 11% of that one's binding against free atoms). It found 6 forms that the first hadn't, and missed 3. With a denser mesh (and a metal one layer thicker) or a wider sheet, the binding per atom of 12 clusters of four against free atoms moved by at most 0.09 eV (2%). Heaped less flat moved by at most 0.11 eV (10% of its mean size), but for one case whose new search missed the lowest heap, by 2.0 eV."], "members": [{"member": "Co", "note": "Its flat form's atoms differ in height by 2.0 Å, so that form isn't a level layer. Its own record lists doubts.", "r²SCAN+rVV10": -0.06, "HSE06+D3(BJ)": -0.12}, {"member": "Ir", "note": "Its own record lists doubts.", "r²SCAN+rVV10": 1.88, "PBEsol": 1.88, "rev-vdW-DF2": 1.8, "HSE06+D3(BJ)": 1.97}, {"member": "Mo", "note": "Its heaped form reaches 1.5 Å deeper than the flat one, into the surface or a hollow of it, and so isn't a mound on top. Its own record lists doubts.", "r²SCAN+rVV10": 0.61, "PBEsol": 0.62, "rev-vdW-DF2": 0.58, "HSE06+D3(BJ)": -0.09}, {"member": "Rh", "note": "Its heaped form reaches 1.9 Å deeper than the flat one, into the surface or a hollow of it, and so isn't a mound on top. Its own record lists doubts.", "r²SCAN+rVV10": 0.26, "PBEsol": 0.12, "rev-vdW-DF2": 0.28, "HSE06+D3(BJ)": -0.13}, {"member": "Ru", "note": "Its heaped form reaches 2.1 Å deeper than the flat one, into the surface or a hollow of it, and so isn't a mound on top. Its own record lists doubts.", "r²SCAN+rVV10": 0.23, "PBEsol": 0.27, "rev-vdW-DF2": 0.49, "HSE06+D3(BJ)": 0.06}], "agreement": {"margin": 0.05, "all methods": {"on_each_member's_sign": {"agree": 3, "disagree": 2}, "on_each_pair's_order": {"agree": 5, "disagree": 1, "too_close_to_tell": 4}}, "HSE06+D3(BJ) against r²SCAN+rVV10": {"on_each_member's_sign": {"agree": 3, "disagree": 2}, "on_each_pair's_order": {"agree": 5, "disagree": 1, "too_close_to_tell": 4}, "mean_difference": -0.246, "mean_absolute_difference_as_percent_of_the_mean_size": 46.4, "mean_absolute_difference_in_changes_between_members_as_percent_of_their_mean_size": 44.8}, "PBEsol against r²SCAN+rVV10": {"on_each_member's_sign": {"agree": 4, "disagree": 0}, "on_each_pair's_order": {"agree": 5, "disagree": 0, "too_close_to_tell": 1}, "mean_difference": -0.0225, "mean_absolute_difference_as_percent_of_the_mean_size": 6.4, "mean_absolute_difference_in_changes_between_members_as_percent_of_their_mean_size": 10.4}, "rev-vdW-DF2 against r²SCAN+rVV10": {"on_each_member's_sign": {"agree": 4, "disagree": 0}, "on_each_pair's_order": {"agree": 5, "disagree": 0, "too_close_to_tell": 1}, "mean_difference": 0.0425, "mean_absolute_difference_as_percent_of_the_mean_size": 13.1, "mean_absolute_difference_in_changes_between_members_as_percent_of_their_mean_size": 20.2}}}, {"quantity": "binding per atom, against lone adatoms, in eV", "methods_and_checks": ["Slab DFT in our DFT code, on the lowest flat and heaped clusters that a search with learned potentials and DFT found. Each semilocal method relaxed those, and any hybrid's or VASP's values are single points. A positive binding is a gain. One that breaks or much stretches a bond of the slab counts as reacted, and is used only where no other was found, or where most clusters react. A cluster is heaped if an atom sits on top of others, or stands over 1.2 Å above one and clearly further from the slab, so an upright one counts. Any other is called flat, and can be tilted, puckered or even three-dimensional. Either may be a saddle. This method missed our own marks against measurements. In r²SCAN+rVV10, dimers' binding on metals had a median error of 47% (0.09 eV; always guessing the measured median gives 34%), too strong in 6 of 14, with the right sign in 10 of 11 changes over 0.1 eV. Lone atoms' binding, nearly all on metals, had a median error of 26% (0.53 eV; always guessing the measured median gives 15%), too strong in 21 of 26, with the right sign in 48 of 62 changes over 0.1 eV. Whether the flat cluster of six is the lower gave the observed wetting in 50 of 59 pairs, and wrongly said 'wets' in 9 and 'does not wet' in 0, while guessing that metals alone are wetted gets 50. No nitride, silica or passivated face was among these. The search can miss a form's lowest cluster, and the slab, its mesh or a sheet's cell can be too small. A search of twice the effort from another seed, on 25 random pairs whose surface mostly stays intact, ended over 0.1 eV lower for 8 of 129 structures and as much higher for 1 (by at most 1.2 eV, or 11% of that one's binding against free atoms). It found 6 forms that the first hadn't, and missed 3. With a denser mesh (and a metal one layer thicker) or a wider sheet, the binding per atom of 12 clusters of four against free atoms moved by at most 0.09 eV (2%). Heaped less flat moved by at most 0.11 eV (10% of its mean size), but for one case whose new search missed the lowest heap, by 2.0 eV."], "members": [{"member": "Co", "note": "In r²SCAN+rVV10 the lone adatom has sunk into the surface, while 1 of the 2 atoms of the cluster that the energies use lies over 1.5 Å higher. So its bindings against lone adatoms include the cost of bringing those up, and don't say how atoms bind when they meet on top of the surface. Its flat form's atoms differ in height by 2.0 Å, so that form isn't a level layer. Its own record lists doubts.", "r²SCAN+rVV10": -0.51, "PBEsol": -0.46, "rev-vdW-DF2": -0.46, "HSE06+D3(BJ)": -0.41}, {"member": "Cu", "note": "Its own record lists doubts.", "r²SCAN+rVV10": 0.12, "PBEsol": 0.14, "rev-vdW-DF2": 0.07, "HSE06+D3(BJ)": 0.07}, {"member": "Ir", "note": "Its own record lists doubts.", "r²SCAN+rVV10": 0.31, "PBEsol": 0.44, "rev-vdW-DF2": 0.36, "HSE06+D3(BJ)": 0.09}, {"member": "Mo", "note": "Its heaped form reaches 1.5 Å deeper than the flat one, into the surface or a hollow of it, and so isn't a mound on top. Its own record lists doubts.", "r²SCAN+rVV10": 0.37, "PBEsol": 0.61, "rev-vdW-DF2": 0.62, "HSE06+D3(BJ)": 0.19}, {"member": "Rh", "note": "Its heaped form reaches 1.9 Å deeper than the flat one, into the surface or a hollow of it, and so isn't a mound on top. Its own record lists doubts.", "r²SCAN+rVV10": 0.21, "PBEsol": 0.33, "rev-vdW-DF2": 0.29, "HSE06+D3(BJ)": 0.02}, {"member": "Ru", "note": "Its heaped form reaches 2.1 Å deeper than the flat one, into the surface or a hollow of it, and so isn't a mound on top. Its own record lists doubts.", "r²SCAN+rVV10": 0.56, "PBEsol": 0.75, "rev-vdW-DF2": 0.75, "HSE06+D3(BJ)": 0.37}, {"member": "W", "note": "A reacted structure lies 1.0 eV lower in r²SCAN+rVV10. Its own record lists doubts.", "r²SCAN+rVV10": -0.29, "HSE06+D3(BJ)": -0.81}], "agreement": {"margin": 0.04, "all methods": {"on_each_member's_sign": {"agree": 6, "disagree": 0, "too_close_to_tell": 1}, "on_each_pair's_order": {"agree": 18, "disagree": 2, "too_close_to_tell": 1}}, "HSE06+D3(BJ) against r²SCAN+rVV10": {"on_each_member's_sign": {"agree": 6, "disagree": 0, "too_close_to_tell": 1}, "on_each_pair's_order": {"agree": 18, "disagree": 2, "too_close_to_tell": 1}, "mean_difference": -0.179, "mean_absolute_difference_as_percent_of_the_mean_size": 61.2, "mean_absolute_difference_in_changes_between_members_as_percent_of_their_mean_size": 46.8}, "PBEsol against r²SCAN+rVV10": {"on_each_member's_sign": {"agree": 6, "disagree": 0}, "on_each_pair's_order": {"agree": 15, "disagree": 0}, "mean_difference": 0.125, "mean_absolute_difference_as_percent_of_the_mean_size": 36.1, "mean_absolute_difference_in_changes_between_members_as_percent_of_their_mean_size": 24.7}, "rev-vdW-DF2 against r²SCAN+rVV10": {"on_each_member's_sign": {"agree": 6, "disagree": 0}, "on_each_pair's_order": {"agree": 15, "disagree": 0}, "mean_difference": 0.095, "mean_absolute_difference_as_percent_of_the_mean_size": 32.2, "mean_absolute_difference_in_changes_between_members_as_percent_of_their_mean_size": 31.5}}}, {"quantity": "energy per atom over the bulk metal, in eV", "methods_and_checks": ["Slab DFT in our DFT code, on the lowest flat and heaped clusters that a search with learned potentials and DFT found. Each semilocal method relaxed those, and any hybrid's or VASP's values are single points. A positive binding is a gain. One that breaks or much stretches a bond of the slab counts as reacted, and is used only where no other was found, or where most clusters react. A cluster is heaped if an atom sits on top of others, or stands over 1.2 Å above one and clearly further from the slab, so an upright one counts. Any other is called flat, and can be tilted, puckered or even three-dimensional. Either may be a saddle. This method missed our own marks against measurements. In r²SCAN+rVV10, dimers' binding on metals had a median error of 47% (0.09 eV; always guessing the measured median gives 34%), too strong in 6 of 14, with the right sign in 10 of 11 changes over 0.1 eV. Lone atoms' binding, nearly all on metals, had a median error of 26% (0.53 eV; always guessing the measured median gives 15%), too strong in 21 of 26, with the right sign in 48 of 62 changes over 0.1 eV. Whether the flat cluster of six is the lower gave the observed wetting in 50 of 59 pairs, and wrongly said 'wets' in 9 and 'does not wet' in 0, while guessing that metals alone are wetted gets 50. No nitride, silica or passivated face was among these. The search can miss a form's lowest cluster, and the slab, its mesh or a sheet's cell can be too small. A search of twice the effort from another seed, on 25 random pairs whose surface mostly stays intact, ended over 0.1 eV lower for 8 of 129 structures and as much higher for 1 (by at most 1.2 eV, or 11% of that one's binding against free atoms). It found 6 forms that the first hadn't, and missed 3. With a denser mesh (and a metal one layer thicker) or a wider sheet, the binding per atom of 12 clusters of four against free atoms moved by at most 0.09 eV (2%). Heaped less flat moved by at most 0.11 eV (10% of its mean size), but for one case whose new search missed the lowest heap, by 2.0 eV."], "members": [{"member": "Co", "note": "Its flat form's atoms differ in height by 2.0 Å, so that form isn't a level layer. Its own record lists doubts.", "r²SCAN+rVV10": 0.92, "PBEsol": 1.14, "rev-vdW-DF2": 1.14}, {"member": "Cu", "note": "Its own record lists doubts.", "r²SCAN+rVV10": 0.98, "PBEsol": 0.94, "rev-vdW-DF2": 0.81}, {"member": "Ir", "note": "Its own record lists doubts.", "r²SCAN+rVV10": 2.97, "PBEsol": 2.85, "rev-vdW-DF2": 2.8}, {"member": "Mo", "note": "Its heaped form reaches 1.5 Å deeper than the flat one, into the surface or a hollow of it, and so isn't a mound on top. Its own record lists doubts.", "r²SCAN+rVV10": 0.8, "PBEsol": 0.67, "rev-vdW-DF2": 0.71}, {"member": "Rh", "note": "Its heaped form reaches 1.9 Å deeper than the flat one, into the surface or a hollow of it, and so isn't a mound on top. Its own record lists doubts.", "r²SCAN+rVV10": 2.09, "PBEsol": 2.12, "rev-vdW-DF2": 2.06}, {"member": "Ru", "note": "Its heaped form reaches 2.1 Å deeper than the flat one, into the surface or a hollow of it, and so isn't a mound on top. Its own record lists doubts.", "r²SCAN+rVV10": 2.32, "PBEsol": 2.25, "rev-vdW-DF2": 2.21}, {"member": "W", "note": "A reacted structure lies 1.0 eV lower in r²SCAN+rVV10. Its own record lists doubts.", "r²SCAN+rVV10": 1.49, "PBEsol": 1.26, "rev-vdW-DF2": 1.29}], "agreement": {"margin": 0.04, "all methods": {"on_each_member's_sign": {"agree": 7, "disagree": 0}, "on_each_pair's_order": {"agree": 20, "disagree": 1}}, "PBEsol against r²SCAN+rVV10": {"on_each_member's_sign": {"agree": 7, "disagree": 0}, "on_each_pair's_order": {"agree": 20, "disagree": 1}, "mean_difference": -0.0486, "mean_absolute_difference_as_percent_of_the_mean_size": 7.3, "mean_absolute_difference_in_changes_between_members_as_percent_of_their_mean_size": 16.8}, "rev-vdW-DF2 against r²SCAN+rVV10": {"on_each_member's_sign": {"agree": 7, "disagree": 0}, "on_each_pair's_order": {"agree": 20, "disagree": 1}, "mean_difference": -0.0786, "mean_absolute_difference_as_percent_of_the_mean_size": 8.6, "mean_absolute_difference_in_changes_between_members_as_percent_of_their_mean_size": 15.5}}}]}